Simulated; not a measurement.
{"series": "Local modes of Al_Ga–O_i in β-Ga₂O₃, by charge", "what_changes": "the charge", "about": "These values are gathered from the members' own records, and the series may have further members that aren't given here. A pair of members is compared in the methods that have both. The methods disagree on it if two put it in opposite orders, each by more than any stated margin, and it's otherwise too close to tell if one is within that margin. Signs are counted likewise. A percentage is null where the mean size is within the margin. Agreement between methods doesn't show that they're right.", "quantities": [{"quantity": "the harmonic wavenumber of the highest local vibrational mode of the defect's light atoms and their neighbours, in cm⁻¹", "methods_and_checks": ["Plane-wave PAW DFT in VASP, by finite displacements, in cells of 64 to 224 sites. Each method relaxes the defect itself, on one fixed lattice. A mode counts as local only outside the host's phonon bands, so a defect with none may still vibrate faster than one whose mode lies in a gap between them. Another method's value is for the mode that is highest in r²SCAN, though it may not be that method's own highest. It's r²SCAN's value times their ratio, which may be from a smaller cell or fewer k-points. A small v is a vacancy. For modes of heavier atoms, r²SCAN passed a check against 45 measured lines in semiconductors, with none in an oxide. It found no mode for one. Its harmonic values of the rest were 2.0% off on average and 9% at worst, and its changes between defects in one host were 8% off, with the right sign in 269 of the 270 that were over 3%. HSE06 was about 2% off, and PBEsol and RPBE 3 to 4% too low."], "members": [{"member": "0", "note": "In r²SCAN it lies 25% above the host's phonon bands. The light atom with the largest share is O (48%), which is nearest to O at 1.45 Å and Ga at 1.92 Å.", "r²SCAN": 1008.0, "HSE06": 1093.0, "PBEsol": 985.0, "RPBE": 971.0}, {"member": "+1", "note": "In r²SCAN it lies 44% above the host's phonon bands. The light atom with the largest share is O (52%), which is nearest to O at 1.33 Å and Al at 1.91 Å.", "r²SCAN": 1167.0, "HSE06": 1338.0, "PBEsol": 1118.0, "RPBE": 1109.0}], "agreement": {"margin": 10.0, "all methods": {"on_each_member's_sign": {"agree": 2, "disagree": 0}, "on_each_pair's_order": {"agree": 1, "disagree": 0}}, "HSE06 against r²SCAN": {"on_each_member's_sign": {"agree": 2, "disagree": 0}, "on_each_pair's_order": {"agree": 1, "disagree": 0}, "mean_difference": 128.0, "mean_absolute_difference_as_percent_of_the_mean_size": 11.8, "mean_absolute_difference_in_changes_between_members_as_percent_of_their_mean_size": 54.1}, "PBEsol against r²SCAN": {"on_each_member's_sign": {"agree": 2, "disagree": 0}, "on_each_pair's_order": {"agree": 1, "disagree": 0}, "mean_difference": -36.0, "mean_absolute_difference_as_percent_of_the_mean_size": 3.3, "mean_absolute_difference_in_changes_between_members_as_percent_of_their_mean_size": 16.4}, "RPBE against r²SCAN": {"on_each_member's_sign": {"agree": 2, "disagree": 0}, "on_each_pair's_order": {"agree": 1, "disagree": 0}, "mean_difference": -47.5, "mean_absolute_difference_as_percent_of_the_mean_size": 4.4, "mean_absolute_difference_in_changes_between_members_as_percent_of_their_mean_size": 13.2}}}]}